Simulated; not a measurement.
{"property": "cleavage with guests", "host": "Cu", "host_structure": "fcc", "plane": "(1 0 0)", "guest": "Mn on Cu sites", "coverage": "3.92 per nm², which is 1 in 4 of the plane's own cells", "series": ["The cleavage of fcc Cu on (1 0 0), with guests on Cu sites, 1 in 4 cells", "The cleavage of fcc Cu on (1 0 0), with Mn on Cu sites"], "definition": "The guests lie in an ordered sheet at the cut. The work of separation is the energy to part the crystal at a cut, per unit area, and so is the sum of the two new faces' energies. The rigid one moves the two sides apart with no atom relaxed, and the traction is its slope with the opening. The relaxed work's change for each guest is the guest's energy on the new face less that in the crystal, which is the segregation energy in Rice and Wang's theory of embrittlement. A negative one weakens the crystal. The number of guests is fixed, as in a fast fracture, and every cell is neutral. The relaxed work takes them from their lowest form in the crystal to their lowest on a face, and the rigid one parts the crystal as it has relaxed around them. The rigid values are those of one cut. The cut one layer further along, or one that leaves the guests on the other half, can be weaker. Other defects of the same atoms in the crystal, such as an interstitial guest beside a vacancy, weren't searched, and may be lower. The z axis is the plane's normal, so a slab's upper face is (1 0 0).", "method": "r²SCAN in VASP 6.6.1 (a patched build), on 32 sites that are 14.3 Å thick, in a cell of 5.05 × 5.05 Å, with about 12.5 Å of vacuum once they're apart. The learned potential PET-MAD ranked the plane's cuts, of which r²SCAN's lowest was taken, and searched the clean faces for a reconstruction in this cell. It then relaxed the guest from the faces' outermost Cu sites, and from each sort of Cu site in the crystal, in 22 relaxations. r²SCAN relaxed the lowest forms, and every value and structure here is DFT's. In the crystal the plane's lattice and the cell's lean were held, and its height relaxed on the coarser mesh, so the traction at no opening isn't quite zero. The guest started from 10.5 and 3.5 μB, which VASP spreads over all its valence electrons, so that its d shell gets under half. Proposed forms in which a layer peels off, or a whole dense plane of a clean face slides onto other sites, were left out, since in a metastable crystal they begin another phase. The slab's middle, with 8 of its atoms, was held as in the crystal. The rest was relaxed on 36 k-points, and the energy is on 121 k-points, with Methfessel–Paxton smearing of 0.3 eV and, where its faces differ, a dipole correction. A relaxation had that only if the slab has a gap and its two vacuum levels differ by over 1 eV. The closed cell has the same points in the plane, and its cut was opened by lengthening its third vector, with fewer points along that as it opens, which can move the curve's tail by up to 3% of the work. All values are from plane waves to 600 eV and the PAW datasets Cu_GW and Mn_sv_GW. Stresses were corrected for the basis's Pulay stress. The clean cells were run without spin. PBEsol, RPBE and r²SCAN+rVV10 repeated the key energies, and the traction at r²SCAN's peak, as single points on its structures, strained to their own lattices, but for r²SCAN+rVV10, which is on r²SCAN's. The other functionals had the starting moments of r²SCAN's magnetic states, and tried no others. Bader's charges are from critic2. Neighbours are listed out to 3.08 Å, or to 1.22 times the nearest one's distance if that is more, and gaps are those on the k-mesh. There is no spin–orbit coupling, zero-point motion or temperature.", "known_errors": "On the cases calculated so far, the main method missed its check against published measurements, most of them taken from abstracts or at second hand: against solutes' measured enthalpies of segregation to elements' surfaces, the sign was right in 63 of 69. The size was off by 85% (0.33 eV) at the median of 30, and typically 1.7 times the measured one, and the order was right in 87% of the pairs whose measurements differ by over 30%. In a few tests, a finer k-mesh, a thicker slab or single points in a second code, our DFT code, moved a guest's change in the relaxed work by about 0.01 eV, or under 1% of its cell's work. A harder search of 9 random cases moved none by over 0.01 eV. Those forms are included, but a face, or a guest on a site, may have a lower one too. The changes in the rigid work and the traction depend far more on the guest's form, and on how it lies to the cut: with N in AlN, two equally low forms give the first as 0.0 and −1.0 eV. ", "change_in_the_relaxed_work_eV_per_guest": {"r2SCAN": -0.14, "PBEsol": 0.1, "RPBE": 0.1, "r2SCAN+rVV10": -0.17}, "agreement_on_that_change": "The methods disagree on the sign. They span 0.27 eV, or 212% of their mean size.", "change_in_the_relaxed_work_percent": {"r2SCAN": -2.5, "PBEsol": 1.7, "RPBE": 2.5, "r2SCAN+rVV10": -2.6}, "change_in_the_rigid_work_eV_per_guest": {"r2SCAN": -0.03, "PBEsol": 0.14, "RPBE": 0.14, "r2SCAN+rVV10": -0.06}, "change_in_the_peak_traction_percent": {"r2SCAN": -2.5, "PBEsol": 0.3, "RPBE": 0.5, "r2SCAN+rVV10": -2.4}, "agreement_on_the_traction's_change": "A method is within 1.5 percentage points of zero, so the sign is unsure. The methods span 3 percentage points, or 211% of their mean size.", "relaxed_work_of_separation_J_per_m2": {"with_guests": {"r2SCAN": 3.39, "PBEsol": 3.7, "RPBE": 2.55, "r2SCAN+rVV10": 3.97}, "clean": {"r2SCAN": 3.48, "PBEsol": 3.64, "RPBE": 2.49, "r2SCAN+rVV10": 4.07}}, "peak_traction_GPa": {"with_guests": {"r2SCAN": 23.0, "PBEsol": 25.0, "RPBE": 18.3, "r2SCAN+rVV10": 24.7}, "clean": {"r2SCAN": 23.5, "PBEsol": 24.9, "RPBE": 18.2, "r2SCAN+rVV10": 25.2}}, "cut": {"bonds_broken_in_the_cell": "16 Cu–Cu of 2.53 Å", "outermost_atoms": "4 Cu on both faces", "gap_between_its_atomic_planes_ang": 1.79}, "perfect_crystal_r2SCAN": {"space_group": "Fm-3m (225)", "conventional_cell_to_which_the_indices_refer": {"a_ang": 3.573}, "atoms": [{"element": "Cu", "neighbours_ang": "12 Cu at 2.527", "bader_charge_e": 0.0}]}, "guest_in_the_crystal_r2SCAN": {"distance_from_the_cut's_middle_ang": 0.92, "neighbours_ang": "4 Cu at 2.527, 8 Cu at 2.576", "bader_charge_e": 0.7, "moment_muB": 3.81, "expansion_along_the_normal_ang": 0.13, "starts_on_the_coarser_mesh": [{"start": "one of the search's, from 10.5 μB on the guest", "ended": "as the one given"}, {"start": "one of the search's, from 3.5 μB on the guest", "energy_eV": 0.0}], "structure": {"cell_ang": [[5.053, 0.0, 0.0], [0.0, 5.053, 0.0], [0.0, 0.0, 14.422]], "atoms_ang": ["Cu 1.274 1.274 0.939", "Cu 2.527 2.527 2.751", "Cu 3.792 3.792 4.522", "Cu 5.053 5.053 6.310", "Cu 6.315 6.315 8.098", "Cu 7.580 7.580 9.869", "Cu 8.832 8.832 11.681", "Cu 1.274 3.779 0.939", "Cu 2.527 5.053 2.731", "Cu 3.792 6.315 4.522", "Cu 5.053 7.580 6.310", "Cu 6.315 8.846 8.098", "Cu 7.580 10.107 9.888", "Cu 8.832 11.381 11.681", "Cu 10.107 12.634 13.521", "Cu 3.779 1.274 0.939", "Cu 5.053 2.527 2.731", "Cu 6.315 3.792 4.522", "Cu 7.580 5.053 6.310", "Cu 8.846 6.315 8.098", "Cu 10.107 7.580 9.888", "Cu 11.381 8.832 11.681", "Cu 12.634 10.107 13.521", "Cu 3.779 3.779 0.939", "Cu 5.053 5.053 2.720", "Cu 6.315 6.315 4.522", "Cu 7.580 7.580 6.310", "Cu 8.846 8.846 8.098", "Cu 10.107 10.107 9.900", "Cu 11.381 11.381 11.681", "Cu 12.634 12.634 13.521", "Mn 10.107 10.107 13.521"]}}, "guest_on_a_face_r2SCAN": {"face": "upper", "height_over_the_host's_outermost_atom_ang": 0.24, "neighbours_ang": "4 Cu at 2.543, 4 Cu at 2.682", "bader_charge_e": 0.68, "moment_muB": 4.13, "work_function_eV": {"upper_face": 4.3, "lower_face": 4.55}, "moment_muB_per_cell": 4.68, "starts_on_the_coarser_mesh": [{"start": "one of the search's, from 10.5 μB on the guest", "ended": "as the one given"}, {"start": "one of the search's, from 3.5 μB on the guest", "energy_eV": 0.0}], "structure": {"cell_ang": [[5.053, 0.0, 0.0], [0.0, 5.053, 0.0], [0.0, 0.0, 25.0]], "atoms_ang": ["Cu 1.263 1.264 6.290", "Cu 2.526 2.527 8.023", "Cu 3.790 3.790 9.819", "Cu 5.053 5.053 11.610", "Cu 6.316 6.317 13.397", "Cu 7.580 7.580 15.181", "Cu 8.847 8.847 16.979", "Cu 1.263 3.790 6.290", "Cu 2.526 5.053 8.021", "Cu 3.790 6.316 9.819", "Cu 5.053 7.580 11.610", "Cu 6.316 8.844 13.397", "Cu 7.580 10.107 15.185", "Cu 8.847 11.367 16.979", "Cu 10.107 12.634 18.692", "Cu 3.789 1.264 6.290", "Cu 5.053 2.527 8.021", "Cu 6.316 3.790 9.819", "Cu 7.580 5.053 11.610", "Cu 8.843 6.317 13.397", "Cu 10.107 7.580 15.185", "Cu 11.366 8.847 16.979", "Cu 12.633 10.107 18.692", "Cu 3.789 3.790 6.290", "Cu 5.053 5.053 8.021", "Cu 6.316 6.316 9.819", "Cu 7.580 7.580 11.610", "Cu 8.843 8.844 13.397", "Cu 10.107 10.107 15.191", "Cu 11.366 11.367 16.979", "Cu 12.633 12.634 18.741", "Mn 10.107 10.107 18.983"]}}, "clean_slab_r2SCAN": {"work_function_eV": 4.56, "largest_move_from_the_crystal's_sites_ang": 0.03}, "rigid_opening_with_guests_r2SCAN": {"columns": ["opening_ang", "energy_J_per_m2", "traction_GPa", "largest_moment_muB"], "rows": ["0 | 0.0 | 0.42 | 3.81", "0.25 | 0.245 | 17.2 | 3.9", "0.45 | 0.649 | 22.2 | 3.95", "0.58 | 0.945 | 23.0 | 3.98", "0.65 | 1.106 | 22.8 | 3.99", "0.9 | 1.653 | 20.4 | 4.02", "1.4 | 2.48 | 12.7 | 4.05", "2.2 | 3.139 | 4.89 | 4.07", "apart | 3.491 | – | 4.07"]}, "rigid_opening_clean_r2SCAN": {"columns": ["opening_ang", "energy_J_per_m2", "traction_GPa"], "rows": ["0 | 0.0 | 0.1", "0.25 | 0.249 | 17.7", "0.45 | 0.664 | 22.7", "0.58 | 0.967 | 23.5", "0.65 | 1.13 | 23.3", "0.9 | 1.684 | 20.7", "1.4 | 2.515 | 12.8", "2.2 | 3.167 | 4.8", "apart | 3.513 | –"]}, "run_times": ["r²SCAN relaxation of the crystal, in VASP (1 atoms): 227 s on 16 vCPUs (AMD EPYC).", "a search of cuts and their faces on the learned potential PET-MAD (8 atoms): 60 s on 16 vCPUs (AMD EPYC).", "r²SCAN relaxation of a slab, in VASP (8 atoms): 139 s on 16 vCPUs (AMD EPYC).", "r²SCAN relaxation of a slab, from a shake, in VASP (8 atoms): 301 s on 16 vCPUs (AMD EPYC).", "a search of faces in a wider cell on the learned potential PET-MAD (32 atoms): 388 s on 16 vCPUs (AMD EPYC).", "r²SCAN relaxation of a slab, in VASP, 3 runs (32 atoms): 767 to 2,720 s each on 32 vCPUs (AMD EPYC, Intel Xeon).", "r²SCAN relaxation of a slab, from a shake, in VASP (32 atoms): 2,096 s on 32 vCPUs (AMD EPYC).", "a search of a guest's sites on the learned potential PET-MAD (32 atoms): 75 s on 16 vCPUs (Intel Xeon).", "r²SCAN single point of the closed cell, in VASP, 3 runs (32 atoms): 682 to 2,252 s each on 32 vCPUs (AMD EPYC).", "r²SCAN single point of a slab, in VASP, 4 runs (32 atoms): 613 to 4,055 s each on 32 vCPUs (AMD EPYC, Intel Xeon).", "r²SCAN single point of a partly opened cut, in VASP, 14 runs (32 atoms): 439 to 2,164 s each on 32 vCPUs (AMD EPYC, Intel Xeon).", "PBEsol relaxation of the crystal, in VASP (1 atoms): 38 s on 16 vCPUs (AMD EPYC).", "PBEsol single point of the closed cell, in VASP, 2 runs (32 atoms): 482 to 1,352 s each on 32 vCPUs (AMD EPYC).", "PBEsol single point of a slab, in VASP, 4 runs (32 atoms): 492 to 1,445 s each on 32 vCPUs (AMD EPYC, Intel Xeon).", "PBEsol single point of a partly opened cut, in VASP, 2 runs (32 atoms): 432 to 1,246 s each on 32 vCPUs (AMD EPYC).", "RPBE relaxation of the crystal, in VASP (1 atoms): 43 s on 16 vCPUs (AMD EPYC).", "RPBE single point of the closed cell, in VASP, 2 runs (32 atoms): 410 to 1,958 s each on 32 vCPUs (AMD EPYC).", "RPBE single point of a slab, in VASP, 4 runs (32 atoms): 596 to 2,120 s each on 32 vCPUs (AMD EPYC).", "RPBE single point of a partly opened cut, in VASP, 2 runs (32 atoms): 307 to 1,274 s each on 32 vCPUs (AMD EPYC, Intel Xeon).", "r²SCAN+rVV10 single point of the closed cell, in VASP, 2 runs (32 atoms): 829 to 2,225 s each on 32 vCPUs (AMD EPYC).", "r²SCAN+rVV10 single point of a slab, in VASP, 4 runs (32 atoms): 971 to 2,405 s each on 32 vCPUs (AMD EPYC, Intel Xeon).", "r²SCAN+rVV10 single point of a partly opened cut, in VASP, 2 runs (32 atoms): 972 to 1,838 s each on 32 vCPUs (AMD EPYC).", "r²SCAN relaxation of the crystal with its guest, in VASP, 2 runs (32 atoms): 1,638 to 1,747 s each on 32 vCPUs (AMD EPYC, Intel Xeon)."]}